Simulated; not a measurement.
{"material": "F-43m CdTe(110) on P2₁3 RuGe(110)", "family": "junctions of semiconductors and insulators", "design": {"substrate": "RuGe", "film": "CdTe", "fit": 1}, "method": "One abrupt interface between two stoichiometric slabs in vacuum, at 0 K, with the film strained to the substrate. Indices are on the axes of each space group's standard setting. Each crystal was relaxed beforehand in r²SCAN+rVV10 in VASP. The learned potential PET-MAD ranked its faces and endings, and with D3 chose the arrangement, and but for magnetic metals and some other magnets set the film's thinning and inner displacements and each slab's far face, which DFT holds as they are. r²SCAN+rVV10 in our DFT code (PAW, 480 eV, dipole correction) relaxed up to 6 Å on each side of the interface, and the same atoms of each slab alone, for up to three pairs of endings. The values are those of the pair with the highest work of separation less the cost of its two cuts, which is the potential's less what the bare slabs gain in DFT. Band edges are those of the unstrained bulk crystals in HSE06, plus any spin–orbit shift from r²SCAN in VASP, lined up by the atoms' potentials in each slab's middle, and followed to the interface along any field there.", "check_against_measurements": {"summary": "The valence offsets were compared with published measurements on 103 pairs, whatever face was measured, and the conduction offsets on 40, many of them derived from measured gaps. They were 0.91 and 0.93 eV off (root mean square). Half of the valence offsets were within 0.38 eV, but 19 missed by over 1 eV, and the worst by 3.9 eV. Sorted afterwards, those with a face that is said to be made neutral by a partly filled plane, or with a warning of a field, did no better than predicting no change, and those with a gap of over 6 eV were about 1.2 eV off. The work and the dipole are unchecked. About a fifth of the library was added after this comparison: most of its magnets, ordered alloys and semimetals, every crystal of over 24 atoms, and those with Pr, Nd or a noble gas.", "properties": {"valence offset": {"bar": "missed, with a mean error in a change of 0.92 eV, against a bar of 0.35 and 1.76 for predicting no change", "least_change_taken_as_resolved": "0.95 eV"}, "conduction offset": {"bar": "missed, with a mean error in a change of 0.70 eV, against a bar of 0.35 and 1.42 for predicting no change", "least_change_taken_as_resolved": "0.95 eV"}}}, "known_limit": "Our DFT code often warns that a k-mesh, which is shifted off Γ, lacks the crystal's symmetry. For 107 bulk crystals with that warning, the HSE06 gaps were within 0.1 eV of VASP's. Its effect on the slabs is untested.", "warnings": ["Nothing tests how far the two crystals would react in time, or whether this interface could be grown. Other faces, endings or oxygen contents can give very different values."], "caution": "Some of these results are doubtful; see the notes after them.", "substrate": {"formula": "RuGe", "space_group": "P2_13", "lattice_lengths_A": [4.843, 4.843, 4.843], "face": "(110)", "cells_in_the_ending": 1, "outer_planes_before_relaxing": "Ge, RuGe at 0.6 Å, Ru₂ at 1.4 Å, RuGe at 2.3 Å", "on_the_relaxed_bare_face": "each element's outermost atom lies at a depth of 0.0 Å for Ge and 0.7 Å for Ru", "hse06_gap_eV": 0.55, "r2scan_rvv10_gap_without_spin_orbit_coupling_eV": 0.19, "spin_orbit_coupling_included": true, "bare_ionisation_energy_eV": 5.3, "bare_electron_affinity_eV": 4.75}, "film": {"formula": "CdTe", "space_group": "F-43m", "lattice_lengths_A": [6.527, 6.527, 6.527], "face": "(110)", "cells_in_the_ending": 1, "outer_planes_before_relaxing": "CdTe, CdTe at 2.3 Å", "on_the_relaxed_bare_face": "each element's outermost atom lies at a depth of 0.0 Å for Te and 0.7 Å for Cd", "note": "The lattice lengths are the unstrained crystal's, and the bare levels the strained film's.", "hse06_gap_eV": 1.29, "r2scan_rvv10_gap_without_spin_orbit_coupling_eV": 1.17, "spin_orbit_coupling_included": true, "bare_ionisation_energy_eV": 5.5, "bare_electron_affinity_eV": 4.21}, "fit": "1 cell of CdTe(110) on 1 of RuGe(110), with [1-10] along [001], in 33.2 Å² and 76 atoms; the film is strained by +4.9% and +4.9% in the plane and −3.9% along its normal", "values": {"valence_offset_eV": -0.91, "conduction_offset_eV": -0.16, "work_of_separation_J_per_m2": 1.41, "shortest_distance_across_A": 2.69, "interface_dipole_eV": -0.71, "alignment": "staggered (type II), with the lower conduction edge in CdTe and the higher valence edge in RuGe"}, "standard_errors": {}, "definitions": {"valence_offset_eV": "The film's valence edge less the substrate's.", "conduction_offset_eV": "The film's conduction edge less the substrate's.", "work_of_separation_J_per_m2": "The energy to part the interface into two relaxed slabs, with the film still strained.", "shortest_distance_across_A": "The shortest distance between an atom of the substrate and one of the film.", "interface_dipole_eV": "How far joining raises the film's levels against the substrate's, from where a common vacuum level puts them."}, "search": ["the learned potential PET-MAD, with D3's dispersion, relaxed 32 placings, and has a work of separation of 1.38 J/m² for this one", "RuGe ends, before relaxing and in one cell of its face, in Ge, RuGe at 0.6 Å, Ru₂ at 1.4 Å, RuGe at 2.3 Å", "CdTe ends, before relaxing and in one cell of its face, in CdTe, CdTe at 2.3 Å"], "other_endings": [], "bonding": "shortest distance across 2.69 Å (Te–Ru, the film's atom first); contacts within 1.17 times their covalent radii and 0.7 Å of both atoms' shortest: Te–Ru 6.0 per nm² at 2.69–2.80 Å, Cd–Ru 9.0 per nm² at 2.77–3.07 Å, Cd–Ge 6.0 per nm² at 2.96–3.08 Å", "structure": {"cell_A": [[4.843, 0.0, 0.0], [0.0, 6.849, 0.0], [0.0, 0.0, 60.48]], "symbols": "Ge Ru Ge Ru Ru Ru Ge Ge Ge Ru Ge Ru Ru Ru Ge Ge Ge Ru Ge Ru Ru Ru Ge Ge Ge Ru Ge Ru Ru Ru Ge Ge Ge Ru Ge Ru Ru Ru Ge Ge Ge Ru Ge Ru Ru Ru Ge Ge Ge Ru Ge Ru Ru Ru Ge Ge Cd Te Cd Te Cd Te Cd Te Cd Te Cd Te Cd Te Cd Te Cd Te Cd Te", "substrate_atoms": 56, "positions_from_the_learned_potential_A": [[1.74, 0.16, 7.92], [4.22, 0.81, 8.55], [0.67, 2.88, 8.53], [3.05, 3.3, 9.31], [0.72, 5.17, 9.38], [1.83, 0.89, 10.26], [3.23, 5.68, 9.92], [4.08, 1.66, 10.83], [1.64, 3.45, 11.28], [4.19, 4.27, 11.88], [0.79, 6.21, 11.89], [3.04, 6.84, 12.75], [0.63, 1.71, 12.8], [1.8, 4.3, 13.61], [3.21, 2.3, 13.61], [4.05, 5.14, 14.2], [1.63, 0.0, 14.73], [4.22, 0.83, 15.32], [0.79, 2.83, 15.32], [3.04, 3.42, 16.15], [0.62, 5.14, 16.2], [1.8, 0.88, 17.03], [3.21, 5.73, 17.03], [4.05, 1.71, 17.62], [1.63, 3.42, 18.15], [4.22, 4.26, 18.74], [0.79, 6.26, 18.74], [3.04, 0.0, 19.58], [0.62, 1.71, 19.62], [1.8, 4.3, 20.46], [3.21, 2.3, 20.46], [4.05, 5.14, 21.05], [1.63, 0.0, 21.58], [4.22, 0.83, 22.17], [0.79, 2.83, 22.17], [3.04, 3.42, 23.0], [0.62, 5.14, 23.05], [1.8, 0.88, 23.88], [3.21, 5.73, 23.88], [4.05, 1.71, 24.47], [1.63, 3.42, 25.0], [4.22, 4.26, 25.59], [0.79, 6.26, 25.59], [3.05, 6.84, 26.42], [0.61, 1.72, 26.46], [1.79, 4.32, 27.31], [3.2, 2.33, 27.3], [4.08, 5.11, 27.92], [1.64, 0.05, 28.4], [4.23, 0.82, 28.98], [0.79, 2.86, 29.09], [3.09, 3.38, 29.82], [0.69, 5.21, 29.94], [1.83, 0.85, 30.76], [3.23, 5.7, 30.59], [4.17, 1.69, 31.27], [4.27, 1.37, 51.82], [1.85, 2.6, 52.56], [1.85, 4.29, 50.29], [4.27, 5.89, 50.23], [4.27, 0.88, 48.02], [1.85, 2.5, 48.02], [1.85, 4.3, 45.8], [4.27, 5.92, 45.8], [4.27, 0.88, 43.58], [1.85, 2.5, 43.58], [1.85, 4.3, 41.37], [4.27, 5.92, 41.37], [4.27, 0.88, 39.15], [1.85, 2.5, 39.15], [1.85, 4.3, 36.93], [4.27, 5.92, 36.93], [4.25, 0.87, 34.74], [1.85, 2.43, 34.81], [1.68, 3.33, 32.19], [0.78, 6.08, 32.62]], "relaxed_positions_A": [[1.74, 0.16, 7.92], [4.22, 0.81, 8.55], [0.67, 2.88, 8.53], [3.05, 3.3, 9.31], [0.72, 5.17, 9.38], [1.83, 0.89, 10.26], [3.23, 5.68, 9.92], [4.08, 1.66, 10.83], [1.64, 3.45, 11.28], [4.19, 4.27, 11.88], [0.79, 6.21, 11.89], [3.04, 6.84, 12.75], [0.63, 1.71, 12.8], [1.8, 4.3, 13.61], [3.21, 2.3, 13.61], [4.05, 5.14, 14.2], [1.63, 0.0, 14.73], [4.22, 0.83, 15.32], [0.79, 2.83, 15.32], [3.04, 3.42, 16.15], [0.62, 5.14, 16.2], [1.8, 0.88, 17.03], [3.21, 5.73, 17.03], [4.05, 1.71, 17.62], [1.63, 3.42, 18.15], [4.22, 4.26, 18.74], [0.79, 6.26, 18.74], [3.04, 0.0, 19.58], [0.62, 1.71, 19.62], [1.8, 4.3, 20.46], [3.21, 2.3, 20.46], [4.05, 5.14, 21.05], [1.63, 0.0, 21.58], [4.22, 0.83, 22.17], [0.79, 2.83, 22.17], [3.04, 3.42, 23.0], [0.62, 5.14, 23.05], [1.8, 0.88, 23.88], [3.21, 5.73, 23.88], [4.05, 1.71, 24.47], [1.63, 3.42, 25.0], [4.22, 4.26, 25.59], [0.79, 6.26, 25.59], [3.05, 6.85, 26.42], [0.63, 1.71, 26.46], [1.78, 4.31, 27.29], [3.23, 2.33, 27.3], [4.07, 5.12, 27.91], [1.64, 0.04, 28.4], [4.23, 0.84, 28.98], [0.82, 2.87, 29.1], [3.11, 3.42, 29.81], [0.69, 5.21, 29.91], [1.83, 0.88, 30.72], [3.24, 5.72, 30.61], [4.13, 1.74, 31.28], [4.28, 1.32, 51.79], [1.85, 2.55, 52.53], [1.85, 4.24, 50.27], [4.27, 5.84, 50.21], [4.27, 0.83, 48.0], [1.85, 2.45, 48.0], [1.85, 4.25, 45.78], [4.27, 5.87, 45.78], [4.27, 0.83, 43.56], [1.85, 2.45, 43.56], [1.85, 4.25, 41.34], [4.27, 5.87, 41.34], [4.27, 0.83, 39.12], [1.85, 2.45, 39.12], [1.85, 4.25, 36.9], [4.27, 5.87, 36.9], [4.25, 0.82, 34.69], [1.87, 2.38, 34.8], [1.64, 3.33, 32.15], [0.76, 6.09, 32.57]], "largest_force_eV_per_A": 0.026}, "notes_on_the_results": {"warnings": ["Alone, the slab of RuGe has states deep in its gap, as a face that isn't fully reconstructed does. Its bare levels, the dipole and the work may therefore be far from a real surface's, and so may the line-up where the crystals hardly bond.", "The joined cell has rearranged, moving an atom of Te in CdTe by 1.4 Å, and another search could end elsewhere."]}, "run_times": ["structure search with the learned potential PET-MAD and D3 (76 atoms): 206 s on 16 vCPUs (AMD EPYC).", "r²SCAN+rVV10 potentials and edges of a bulk crystal in our DFT code, 2 runs (2 to 8 atoms): 4 to 8 s each on 16 vCPUs (AMD EPYC).", "HSE06 band edges of a bulk crystal in our DFT code, 2 runs (2 to 8 atoms): 9 to 30 s each on 16 vCPUs (AMD EPYC, Intel Xeon).", "r²SCAN+rVV10 relaxation of a slab in our DFT code, 3 runs (20 to 76 atoms): 15 to 207 s each on 16 vCPUs (AMD EPYC).", "r²SCAN+rVV10 single point of a slab in our DFT code, 3 runs (20 to 76 atoms): 17 to 262 s each on 16 vCPUs (AMD EPYC)."]}